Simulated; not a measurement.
{"formula": "Hf3Mn3Ge2Si", "space_group": "P-62m", "property": "magnetocrystalline anisotropy and orbital moments", "method": {"name": "r²SCAN with spin–orbit coupling, in the projected form, by second variation, summed by tetrahedra, without the spins' canting", "program": "dft", "known_error": "On 20 ferromagnetic metals in our tests, given their measured structures and orders, it had the measured easy direction for 16 and the anisotropy constant within a factor of two for 10, but another order can reverse its sign. r²SCAN has no unique form for spins that can tilt. On 60 random magnets with small cells, in the DFT code but with smearing, older PAW data and coarser k-meshes, the spin–orbit part in its multicollinear form, which we trust less, differed from the projected form's by a median of 21%, and had the other sign for 6."}, "notes": ["These values belong to the calculated collinear order, which may well not be the real one, and another order would have others.", "With so heavy an element, second variation can be a third off a self-consistent result.", "The anisotropy is for 0 K, and includes the dipolar energy. We haven't tested the orbital moments against measurements.", "The remaining notes are on the crystal's structure and ground state.", "r²SCAN can give a metal moments that are too large, or that the real one lacks, and can choose the wrong order.", "r²SCAN's large moments on Mn made several metals' volumes over 5% too large in our tests."], "values": {"anisotropy_constant_MJ_per_m3": -3.06, "anisotropy_energy_meV_per_magnetic_atom": -0.93, "easy_plane_at_right_angles_to": "c", "direction_is_clear_of_the_k_point_error": true, "field_that_turns_it_out_of_the_plane_T": 12, "spin_magnetisation_T": 0.65, "orbital_moments_μB": {"spins along c": {"Hf": -0.039, "Mn": 0.019, "Ge": -0.002, "Si": -0.001}, "spins along a": {"Hf": -0.033, "Mn": 0.018, "Ge": -0.001, "Si": -0.011}}}, "structure": {"cell": {"a": 6.687, "c": 3.762}, "sites": [["Hf", "3f", 0.41, 0, 0], ["Mn", "3g", 0.7613, 0, 0.5], ["Ge", "2d", "1/3", "2/3", 0.5], ["Si", "1a", 0, 0, 0]], "relaxed_in": "r²SCAN", "starting_structure": "a guess, made by putting other elements into another crystal's structure, and relaxing or resizing it with learned potentials"}, "ground_state": {"method": "r²SCAN", "program": "dft", "energy_above_hull_meV_per_atom": 0, "magnetic_order": "ferromagnetic"}, "notes_on_the_results": {"notes": ["Spin–orbit coupling is added to the collinear state by second variation. In r²SCAN the spin moments within atomic spheres are Hf −0.27, Mn 3.20, Si −0.09 μB.", "The spins lie in the plane at right angles to c. Along c they cost 0.93 meV per magnetic atom more, so K = −3.06 MJ/m³, to within about 0.05 from the k-points and how they are summed.", "In meV per magnetic atom, the energy along a less that along c is made of −0.88 from spin–orbit coupling in second variation with smearing, −0.03 from removing the smearing and −0.02 from the dipolar fields between the atoms (without a sample's shape). Half the change in each element's spin–orbit energy is Hf −0.82, Mn −0.03, Ge −0.03, Si +0.00. That splits what two elements cause together equally between them, and would add up to the first part if second order were exact.", "Orbital moments are means over a site's atoms, projected on orthogonalised (Löwdin) atomic orbitals, in second variation, and positive where parallel to the atom's spin.", "As a magnet it has no easy axis, and so no magnetic hardness.", "The dipolar part is summed over the spin density of the run without spin–orbit coupling. It leaves out each atom's field on itself, taking an atom to be all the points that lie nearest to it.", "In its projected form, r²SCAN sees the spin density only along the direction that is being tested, so a tilt of the spins away from that direction has no exchange field. Symmetry lets the spins cant when they lie along some of these directions. The projected form leaves out the energy of that canting, which can exceed the whole anisotropy, and reverse its sign.", "The finest k-mesh has 2,880 points. The directions' energies are summed on it by tetrahedra, which have no smearing but converge more slowly with the k-mesh. The density, the spin and orbital moments and the elements' shares have a Gaussian smearing of 0.1 eV. The PAW data and the cutoff, of 528 eV, are the defaults of the DFT code."]}, "run_times": {"this_property": ["r²SCAN single point (9 atoms, 360 k-points, spin-polarised): 67 s on 4 vCPUs (Intel Xeon).", "NumPy and SciPy, dipolar sum over the spin density: 9 s on 4 vCPUs (Intel Xeon).", "r²SCAN single point with force-theorem magnetic anisotropy, continued from the converged state (9 atoms, 360 k-points, 2,880-point k-mesh for the non-self-consistent bands, spin-polarised): 9.6 min on 4 vCPUs (Intel Xeon).", "Together these used 43 vCPU-minutes."]}}